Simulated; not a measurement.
{"property": "energy of a planar fault", "host": "V", "host_structure": "bcc", "fault": "coherent twin boundary on (1 1 2)", "condition": "−2% of biaxial strain", "series": ["The coherent twin boundary on (1 1 2) in bcc V, by biaxial strain"], "definition": "The energy is the excess over the perfect crystal, for each unit of the fault's area. The crystal is mirrored across the boundary. As it relaxed, its two sides moved 0.5 Å sideways from the ideal structure's. The strain lies in the fault's plane, and the crystal is free along the normal.", "method": "r²SCAN, with plane waves and PAW, in a periodic cell of 28 atoms with no vacuum, and two boundaries in its 35 Å. Its structure was searched for in the unstrained neutral crystal. The learned potential PET-MAD relaxed 23 shaken starts, of which 15 covered the two sides' translations, and 4 in cells doubled in the plane. r²SCAN relaxed the ideal structure, the potential's lowest and a shake of the best, with the atoms and the cell's third vector free. No atom was added or removed. The best was then shaken and relaxed again with the biaxial strain, so a quite different form that this favours would be missed. The plane waves faded out smoothly about a cutoff of 390 eV, with Gaussian smearing of 0.2 eV, and energies are taken to zero width. It was relaxed on 16×10×1 k-points, and its energy is on 32×20×3. The DFT code's search for lower electronic states ran on each final structure, and included magnetic ones. PBEsol, RPBE and LDA repeated it as single points on r²SCAN's structures, at 360, 360 and 360 eV. The structures were scaled by 0.992 for PBEsol, 1.013 for RPBE and 0.981 for LDA, which brings the pure host to that functional's own volume. There is no spin–orbit coupling, and no vibration or temperature. Neighbours are listed out to 3.15 Å, or to 1.22 times the nearest one's distance if that is more.", "known_errors": "Boundaries of this sort haven't been checked against measurements. Cells half as long again moved 14 faults' energies by 1.2 mJ/m² (0.5%) on average, and at most by 9 (2.5%). A search with about three times the starts changed none of 19 boundaries drawn at random. A metal's expansion is an estimate, corrected by the finer mesh's stress and a guessed stiffness, and can differ by 0.05 Å from its relaxed structure's. The effect of strain or of carriers hasn't been checked against measurements.", "fault_energy_mJ_per_m2": {"r2SCAN": 242, "PBEsol": 272, "RPBE": 235, "LDA": 288}, "agreement": "The methods agree on the sign. They span 53, or 20% of their mean size.", "at_the_fault_r2SCAN": {"energy_for_each_cell_of_the_plane_meV": 157.9, "area_of_that_cell_ang2": 10.47, "on_the_coarser_mesh_mJ_per_m2": 242, "expansion_along_the_normal_ang": 0.02, "nearest_inequivalent_atoms": [{"element": "V", "height_ang": -4.4, "neighbours_ang": "2 V at 2.532, 4 V at 2.558, 1 V at 2.635, 1 V at 2.668, 2 V at 2.956, 2 V at 2.964, 1 V at 2.986, 1 V at 3.005", "bader_charge_e": 0.0}, {"element": "V", "height_ang": -3.14, "neighbours_ang": "2 V at 2.532, 2 V at 2.541, 2 V at 2.559, 1 V at 2.667, 1 V at 2.701, 3 V at 2.951, 2 V at 2.956, 1 V at 3.015", "bader_charge_e": 0.02}, {"element": "V", "height_ang": -1.92, "neighbours_ang": "2 V at 2.532, 4 V at 2.540, 1 V at 2.602, 1 V at 2.635, 2 V at 2.951, 1 V at 2.986, 2 V at 3.033", "bader_charge_e": -0.01}, {"element": "V", "height_ang": -0.63, "neighbours_ang": "2 V at 2.532, 2 V at 2.539, 1 V at 2.602, 1 V at 2.701, 4 V at 2.731, 1 V at 2.950, 2 V at 3.033", "bader_charge_e": -0.01}]}, "perfect_crystal_r2SCAN": {"space_group": "Im-3m (229)", "unstrained_cell_to_which_the_indices_refer": {"a_ang": 2.983, "b_ang": 2.983, "c_ang": 2.983, "alpha": 90.0, "beta": 90.0, "gamma": 90.0}, "bulk_modulus_at_fixed_shape_and_sites_GPa": 193, "stress_xx_yy_zz_GPa_tension_positive": [-2.6, -3.3, 0.0], "atoms": [{"element": "V", "neighbours_ang": "2 V at 2.532, 4 V at 2.554, 2 V at 2.664, 4 V at 2.963, 2 V at 2.999", "bader_charge_e": 0.0}]}, "structure_r2SCAN": {"space_group": "Pnma (62)", "cell_ang": [[2.532, 0.0, 0.0], [0.0, 4.134, 0.0], [0.0, 0.0, 35.191]], "atoms_ang": ["V 1.280 -0.001 -0.005", "V 0.460 2.066 1.257", "V 2.173 -0.001 2.508", "V 1.352 2.066 3.761", "V 0.529 -0.001 5.024", "V 2.227 2.066 6.281", "V 1.406 -0.001 7.509", "V 0.684 2.066 8.795", "V 1.949 -0.001 10.054", "V 0.140 2.066 11.340", "V 0.961 -0.001 12.567", "V 1.795 2.066 13.824", "V 0.086 -0.001 15.087", "V 0.907 2.066 16.340", "V 1.726 -0.001 17.591", "V 0.014 2.066 18.853", "V 0.834 -0.001 20.104", "V 1.655 2.066 21.357", "V -0.054 -0.001 22.619", "V 0.779 2.066 23.877", "V 1.600 -0.001 25.104", "V -0.209 2.066 26.390", "V 1.057 -0.001 27.649", "V 0.335 2.066 28.935", "V 2.045 -0.001 30.163", "V 1.211 2.066 31.420", "V 0.389 -0.001 32.682", "V 2.099 2.066 33.936"]}, "notes_on_the_results": {"doubts": ["For 2 of the structures r²SCAN's search found a state with moments on most atoms of an element, of up to 0.8 μB, and up to 1.5 meV an atom lower. The host isn't a magnet, so that was taken as the functional's error, and the state without spin is given."]}, "run_times": ["r²SCAN relaxation of the perfect crystal, in the DFT code (1 atoms): 14 s on 8 vCPUs (AMD EPYC).", "a search of a boundary's structures on the learned potential PET-MAD (28 atoms): 36 s on 16 vCPUs (AMD EPYC).", "r²SCAN relaxation of a fault, with single points of it and of the perfect crystal, in the DFT code (28 atoms): 4,280 s on 16 vCPUs (AMD EPYC).", "r²SCAN relaxation of a fault under its strain or carriers, with single points of it and of the perfect crystal, in the DFT code, in which at least one calculation stopped for want of memory (28 atoms): 5,384 s on 16 vCPUs (AMD EPYC).", "PBEsol search for the perfect crystal's volume, in the DFT code (1 atoms): 6 s on 8 vCPUs (AMD EPYC).", "PBEsol single points on r²SCAN's structures, in the DFT code (28 atoms): 1,356 s on 16 vCPUs (Intel Xeon).", "RPBE search for the perfect crystal's volume, in the DFT code (1 atoms): 12 s on 8 vCPUs (Intel Xeon).", "RPBE single points on r²SCAN's structures, in the DFT code (28 atoms): 428 s on 16 vCPUs (AMD EPYC).", "LDA search for the perfect crystal's volume, in the DFT code (1 atoms): 6 s on 8 vCPUs (AMD EPYC).", "LDA single points on r²SCAN's structures, in the DFT code (28 atoms): 872 s on 16 vCPUs (Intel Xeon)."]}